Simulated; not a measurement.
{"formula": "RbLaTe2O8", "space_group": "C2/c", "property": "band gap", "method": {"name": "HSE06, without phonons or spin–orbit coupling, but for the values that name the coupling", "program": "dft", "known_error": "In our tests on crystals other than halides to which it gave 4 to 6 eV, HSE06 missed 14 measured band gaps by 0.4 eV on average, nearly always too narrow, and 28 edges of absorption by as much, either way."}, "notes": ["HSE06's band edges were sought on its k-mesh, at points where the ground state's bands lie at or near their edges, and where its own levels pointed to a narrower gap. So a place that symmetry doesn't fix is usually taken from those bands, and is only rough.", "The change that spin–orbit coupling makes to the gap is from HSE06 made self-consistent with it.", "Coordinates of k are in the reciprocal axes of the conventional cell."], "structure": {"cell": {"a": 10.879, "b": 11.135, "c": 7.33, "beta": 128.99}, "sites": [["Rb", "4e", 0, 0.2016, 0.25], ["La", "4e", 0, 0.7886, 0.25], ["Te", "8f", 0.1862, 0.4887, 0.6929], ["O", "8f", 0.0222, 0.3947, 0.9732], ["O", "8f", 0.1369, 0.0801, 0.6889], ["O", "8f", 0.179, 0.4347, 0.4297], ["O", "8f", 0.229, 0.157, 0.1511]], "relaxed_in": "r²SCAN", "starting_structure": "a guess, made by putting other elements into another crystal's structure, and relaxing or resizing it with learned potentials"}, "values": {"band_gap_eV": 4.02, "gap_type": "indirect", "valence_top_at": "near k = (0.67, 0, −0.14)", "conduction_bottom_at": "Γ", "least_direct_gap_eV": 4.08, "least_direct_gap_at": "Γ", "band_gap_with_spin_orbit_eV": 4.03, "least_direct_gap_with_spin_orbit_eV": 4.09}, "ground_state": {"method": "r²SCAN", "program": "dft", "energy_above_hull_meV_per_atom": 0, "band_gap_eV": 2.91, "band_gap_with_spin_orbit_eV": 2.91, "magnetic_order": "none"}, "run_times": {"this_property": ["HSE06 single point with band energies, 2 runs (24 atoms): 19 s (12 k-points, bands at 1 k-point) and 60 s (32 k-points, bands at 3 k-points) on 16 vCPUs (Intel Xeon).", "HSE06+SOC single point with band energies (24 atoms, 12 k-points, bands at 1 k-point): 1.7 min on 32 vCPUs (Intel Xeon).", "Together these used 74 vCPU-minutes."]}}